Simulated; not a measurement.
{"material": "amorphous Ge₂₀As₁₀Se₇₀", "family": "chalcogenide glasses", "design": {"Ge": 20, "As": 10, "Sb": 0, "Si": 0, "Ga": 0, "chalcogens": {"Se": 100}}, "nominal_atomic_percent": {"Ge": 20, "As": 10, "Se": 70.0}, "method": "One small cell of this glass, which a learned potential quenched from the melt. r²SCAN-D3 in the DFT code relaxed the atoms without spin, in a cell whose volume the potential had set, and HSE06 was run on the result. A gap lies between a cell's highest filled and lowest empty levels at Γ. The gap without tail states leaves about four orbitals per hundred atoms out of each band. The formation energy is from the elements' crystals, with no correction. The quench is many orders of magnitude faster than any real melt's, and the glass has no hydrogen or pores, so a deposited film may be denser or lighter. This composition may crystallise or unmix when it is really melted. In tests r²SCAN-D3 lowered the potential's resting cells by 20 to 75 meV/atom, so the potential's structures are approximate.", "check_against_measurements": "None of these values has been checked against measurements.", "atoms_in_the_cell": {"As": 8, "Ge": 16, "Se": 56}, "shows_crystalline_order": false, "formation_energy_ev_per_atom": -0.121, "r2scan_gap_ev": 1.059, "r2scan_gap_without_tail_states_ev": 1.881, "hse06_gap_ev": 1.545, "hse06_gap_without_tail_states_ev": 2.462, "relaxation": {"converged": true, "steps": 37, "energy_change_ev": -4.723, "largest_force_left_ev_per_angstrom": 0.055}, "structure_from_the_learned_potential": {"cubic_cell_side_angstrom": 13.726, "positions_angstrom": {"As": [[1.387, 0.647, 11.126], [4.741, 12.725, 10.611], [2.04, 6.925, 7.74], [3.73, 12.438, 2.966], [6.286, 13.597, 13.564], [9.663, 1.943, 1.726], [1.436, 3.541, 0.881], [8.738, 7.465, 1.622]], "Ge": [[7.934, 5.339, 5.458], [2.02, 0.622, 5.424], [7.264, 13.371, 8.365], [0.874, 11.175, 11.785], [7.577, 10.34, 10.747], [11.189, 7.959, 6.229], [2.707, 10.965, 4.66], [8.033, 2.528, 7.542], [1.048, 10.729, 1.615], [13.096, 9.326, 8.838], [4.241, 2.681, 12.406], [10.787, 4.662, 13.458], [7.31, 8.839, 4.425], [1.364, 4.07, 5.051], [8.473, 7.094, 12.163], [3.215, 5.596, 10.458]], "Se": [[4.258, 9.827, 6.079], [11.805, 7.382, 8.425], [13.186, 5.007, 6.129], [11.628, 12.471, 1.209], [1.488, 12.992, 2.209], [7.843, 0.549, 6.237], [8.979, 4.796, 11.906], [6.519, 4.292, 7.04], [4.206, 0.483, 4.523], [2.882, 0.833, 13.013], [0.429, 3.952, 12.45], [1.574, 9.306, 7.946], [6.741, 5.372, 3.381], [10.556, 12.594, 3.316], [5.001, 12.725, 8.241], [1.151, 12.217, 5.951], [5.235, 10.45, 11.179], [1.608, 9.271, 3.414], [0.709, 2.037, 4.018], [3.441, 6.507, 12.635], [12.136, 2.782, 12.83], [8.747, 10.904, 12.767], [6.986, 13.548, 2.202], [13.022, 9.489, 11.202], [11.637, 10.239, 5.707], [9.86, 4.005, 5.12], [8.616, 7.615, 6.165], [3.728, 4.521, 0.244], [7.584, 1.613, 9.671], [2.056, 1.684, 7.55], [2.343, 10.231, 13.401], [8.435, 13.235, 12.512], [10.762, 1.163, 3.734], [0.676, 5.554, 1.961], [10.14, 4.279, 1.993], [6.856, 7.498, 0.116], [3.92, 3.328, 10.172], [8.004, 8.08, 10.089], [8.588, 11.491, 8.912], [6.489, 2.181, 12.919], [12.113, 6.626, 13.509], [8.686, 9.634, 2.663], [12.459, 10.279, 1.229], [4.214, 6.961, 8.804], [0.994, 5.914, 9.686], [11.952, 11.154, 7.844], [2.233, 12.267, 10.044], [3.014, 3.674, 6.733], [2.388, 5.631, 3.603], [13.448, 13.156, 12.385], [5.552, 7.382, 3.733], [7.44, 2.072, 2.677], [10.317, 8.233, 13.323], [12.487, 6.712, 4.653], [6.299, 10.79, 5.359], [10.202, 3.452, 7.403]]}}, "structure_relaxed_by_dft": {"cubic_cell_side_angstrom": 13.726, "positions_angstrom": {"As": [[1.61, 0.828, 11.987], [4.313, 12.384, 10.961], [2.044, 6.94, 7.387], [3.861, 12.498, 3.179], [5.89, 0.284, 0.206], [9.819, 2.073, 0.978], [1.097, 4.647, 1.024], [8.755, 7.038, 1.827]], "Ge": [[7.439, 5.365, 5.748], [2.165, 0.739, 5.594], [7.251, 13.36, 8.72], [0.988, 11.241, 12.028], [7.283, 10.239, 10.902], [11.288, 7.918, 6.445], [2.87, 11.13, 4.968], [8.218, 2.309, 7.482], [1.296, 10.664, 1.839], [13.179, 9.34, 9.181], [4.048, 3.099, 12.891], [11.248, 4.436, 12.566], [6.767, 8.638, 4.528], [1.224, 3.995, 4.736], [8.603, 6.943, 12.344], [3.182, 5.412, 10.002]], "Se": [[4.349, 10.218, 6.591], [11.689, 7.582, 8.833], [13.001, 4.93, 5.624], [11.233, 11.432, 1.257], [1.583, 12.93, 2.394], [7.62, 0.257, 6.442], [9.359, 4.962, 11.256], [6.598, 4.059, 7.519], [4.241, 0.735, 4.431], [2.61, 1.681, 0.356], [0.286, 2.593, 10.982], [1.734, 9.08, 8.442], [6.297, 5.373, 3.638], [11.055, 12.993, 3.01], [4.892, 13.453, 8.873], [1.252, 12.383, 6.199], [4.954, 10.088, 10.65], [2.141, 9.296, 3.6], [0.534, 1.826, 4.208], [3.374, 6.742, 11.997], [11.759, 2.318, 11.54], [8.06, 11.149, 12.967], [7.294, 13.709, 2.183], [13.06, 9.637, 11.561], [11.964, 10.295, 6.101], [9.451, 4.388, 4.9], [7.622, 7.592, 6.483], [3.419, 5.322, 0.102], [8.332, 1.532, 9.714], [2.356, 2.191, 7.471], [2.533, 10.252, 13.562], [7.59, 13.354, 12.282], [11.798, 1.266, 2.096], [13.652, 6.657, 0.591], [10.779, 4.28, 1.182], [6.949, 6.547, 0.26], [3.855, 3.145, 10.551], [7.987, 8.042, 10.369], [8.345, 11.3, 9.056], [6.272, 2.622, 13.582], [13.002, 6.01, 12.165], [8.198, 9.2, 2.739], [12.772, 9.894, 2.087], [4.535, 6.662, 8.666], [1.032, 5.452, 9.036], [12.202, 11.253, 8.225], [2.096, 11.951, 10.042], [3.177, 3.894, 6.1], [2.124, 5.397, 3.039], [13.613, 13.188, 12.894], [4.92, 7.281, 3.859], [8.219, 2.046, 2.812], [10.12, 8.042, 0.048], [13.682, 7.187, 5.723], [6.221, 10.812, 5.281], [10.268, 3.295, 6.806]]}}, "run_times": ["a learned potential's quench at 0.5 K/ps in LAMMPS, 4 melts to a run, 4 runs (400 atoms): 5,002 to 6,341 s each on 4 vCPUs (AMD EPYC).", "a learned potential's quench of 6 small cells in LAMMPS (80 atoms): 239 s on 4 vCPUs (AMD EPYC).", "r²SCAN-D3 relaxation, 6 runs (80 atoms): 155 to 652 s each on 16 vCPUs (AMD EPYC).", "r²SCAN-D3 single point, 6 runs (80 atoms): 11 to 17 s each on 16 vCPUs (AMD EPYC, Intel Xeon).", "HSE06 single point, 6 runs (80 atoms): 32 to 48 s each on 16 vCPUs (AMD EPYC)."]}